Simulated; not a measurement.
{"formula": "Ra2ScReO6", "space_group": "Fm-3m", "property": "magnetic ground state among collinear orders", "method": {"name": "r²SCAN", "program": "dft", "known_error": "On oxides and halides that come out as metals without a U in our tests, it told rightly whether a magnet has a net moment or is an antiferromagnet in 25 of 44, and gave moments to 32 of 38 that have no magnetic order."}, "notes": ["The moments are spins alone, and a site's is that within a sphere whose radius is about 0.4 of its atom's shortest bond. That holds only a third to three quarters of a 4d or 5d ion's spin.", "The values with spin–orbit coupling rest on a further run, with no atom moved and the spins started along c. All the others leave it out.", "Nearly all the compounds of Ra from which the hull is built are copies of like elements' compounds, so a missing competing phase is likelier than usual.", "Without a U, r²SCAN can turn an insulating oxide or halide with moments into a metal.", "The magnetic orders were compared without spin–orbit coupling, which is strong on Re, and can change which is lowest.", "r²SCAN can give a metal moments that are too large, or that the real one lacks, and can choose the wrong order."], "caution": "Some of these results are doubtful; see the notes after them.", "values": {"magnetic_order": "antiferromagnetic", "kind_of_order_is_decided_in_this_method": true, "net_moment_μB_per_formula_unit": 0.0, "site_moments_μB": {"Re": [0.86, -0.86], "O": [0.03, -0.03]}, "with_spin_orbit": {"sizes_of_spin_moments_μB": {"Re": 0.83}}, "without_it_on_the_same_k_points": {"sizes_of_spin_moments_μB": {"Re": 0.86}}, "list_of_orders": [{"order": "the ground state's order (spins opposed in half of the Re–Re pairs at 5.85 Å)", "energy_meV_per_magnetic_atom": -12.1}, {"order": "parallel spins", "energy_meV_per_magnetic_atom": 0}, {"order": "spins opposed in 2/3 of the Re–Re pairs at 5.85 Å", "energy_meV_per_magnetic_atom": 24}, {"order": "no moments", "energy_meV_per_magnetic_atom": 268}]}, "structure": {"cell": {"a": 8.264}, "sites": [["Ra", "8c", 0.25, 0.25, 0.25], ["Sc", "4a", 0, 0, 0], ["Re", "4b", 0.5, 0.5, 0.5], ["O", "24e", 0.2598, 0, 0]], "relaxed_in": "r²SCAN", "starting_structure": "a guess, made by putting other elements into another crystal's structure, with its cell estimated from like compounds, by learned potentials and a fit to DFT's volumes"}, "ground_state": {"method": "r²SCAN", "program": "dft", "energy_above_hull_meV_per_atom": 0}, "notes_on_the_results": {"notes": ["By their coarse meshes of k-points, the list's energies can be several meV off.", "Spins are opposed in half of the Re–Re pairs at 5.84 Å and in all at 8.26 Å. The spins form alternating (111) layers, 4.8 Å apart.", "This is the lowest state found from eight collinear starts. The list's distances and energies, per Re, are from rougher runs with fewer k-points, on the structure relaxed from parallel spins. With the two compared states relaxed and with the full k-points, this state lies 16.9 meV per Re below parallel spins.", "The Re ions lie on a symmetry axis and, by a rough count from the net moment, may have their d level partly filled. Uniform strains that split it led to no clearly lower state, but no run started from a Jahn–Teller distortion that alternates from ion to ion. So r²SCAN could have missed a gap that needs such a distortion, or an order of the orbitals or charges."]}}